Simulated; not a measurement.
{"material": "amorphous As₃₃Ge₉Si₉S₃₉.₇Se₉.₃", "family": "chalcogenide glasses", "design": {"Ge": 9, "As": 33, "Sb": 0, "Si": 9, "Ga": 0, "chalcogens": {"S": 81, "Se": 19}}, "nominal_atomic_percent": {"As": 33, "Ge": 9, "Si": 9, "S": 39.69, "Se": 9.31}, "method": "One small cell of this glass, which a learned potential quenched from the melt. r²SCAN-D3 in the DFT code relaxed the atoms without spin, in a cell whose volume the potential had set, and HSE06 was run on the result. A gap lies between a cell's highest filled and lowest empty levels at Γ. The gap without tail states leaves about four orbitals per hundred atoms out of each band. The formation energy is from the elements' crystals, with no correction. The quench is many orders of magnitude faster than any real melt's, and the glass has no hydrogen or pores, so a deposited film may be denser or lighter. This composition may crystallise or unmix when it is really melted. In tests r²SCAN-D3 lowered the potential's resting cells by 20 to 75 meV/atom, so the potential's structures are approximate.", "check_against_measurements": "None of these values has been checked against measurements.", "atoms_in_the_cell": {"As": 26, "Ge": 7, "S": 31, "Se": 7, "Si": 7}, "shows_crystalline_order": false, "formation_energy_ev_per_atom": -0.208, "r2scan_gap_ev": 1.43, "r2scan_gap_without_tail_states_ev": 1.975, "hse06_gap_ev": 1.898, "hse06_gap_without_tail_states_ev": 2.495, "relaxation": {"converged": true, "steps": 20, "energy_change_ev": -1.746, "largest_force_left_ev_per_angstrom": 0.048}, "structure_from_the_learned_potential": {"cubic_cell_side_angstrom": 13.127, "positions_angstrom": {"As": [[8.674, 4.672, 11.327], [0.143, 11.933, 10.363], [7.715, 4.545, 9.05], [0.902, 9.657, 9.743], [4.442, 6.34, 12.137], [4.474, 0.693, 11.572], [5.352, 7.963, 10.315], [10.202, 0.541, 2.049], [7.454, 11.679, 9.351], [12.413, 11.905, 6.473], [7.765, 12.941, 11.511], [10.817, 11.928, 9.916], [0.78, 9.972, 5.875], [0.938, 12.658, 8.147], [10.809, 2.873, 4.888], [11.994, 8.729, 8.647], [6.51, 1.691, 10.549], [3.08, 1.333, 3.859], [6.702, 3.448, 12.288], [11.023, 2.884, 2.39], [10.744, 10.698, 7.769], [9.556, 6.551, 5.163], [0.648, 9.706, 2.241], [2.207, 10.563, 7.827], [11.297, 7.17, 2.098], [8.477, 1.452, 7.084]], "Ge": [[3.673, 10.859, 3.321], [5.2, 10.972, 10.236], [8.857, 4.298, 4.404], [8.415, 9.521, 10.201], [8.797, 8.459, 3.841], [6.929, 6.847, 8.616], [0.693, 3.749, 8.732]], "S": [[3.822, 12.739, 9.728], [2.814, 9.813, 1.544], [1.183, 2.405, 3.139], [4.542, 4.418, 7.831], [2.241, 12.36, 4.154], [3.333, 3.163, 0.433], [10.31, 10.132, 11.23], [12.836, 10.493, 0.3], [10.613, 9.224, 2.812], [6.534, 6.858, 6.32], [7.931, 10.03, 5.191], [12.179, 2.308, 8.154], [12.499, 5.118, 9.912], [5.726, 11.619, 2.878], [5.264, 4.607, 10.959], [9.688, 4.755, 7.938], [7.108, 8.428, 11.671], [6.95, 8.224, 2.604], [11.561, 6.207, 4.148], [8.732, 8.188, 8.461], [12.867, 8.15, 6.676], [1.521, 0.163, 0.475], [2.27, 5.982, 11.511], [0.391, 7.505, 1.791], [0.204, 3.412, 12.939], [1.24, 4.95, 6.918], [4.395, 9.357, 4.833], [12.034, 12.669, 2.949], [11.108, 0.376, 13.049], [9.621, 0.959, 5.2], [5.814, 12.015, 12.361]], "Se": [[2.719, 1.735, 6.232], [3.968, 4.943, 4.532], [6.902, 12.846, 7.132], [10.002, 2.694, 10.989], [2.321, 2.656, 10.038], [6.984, 3.198, 5.471], [8.866, 3.916, 2.064]], "Si": [[2.063, 3.9, 11.982], [5.619, 4.979, 6.097], [1.489, 2.236, 1.047], [12.689, 12.521, 0.929], [11.021, 3.733, 9.245], [6.267, 9.811, 3.891], [3.038, 3.975, 6.37]]}}, "structure_relaxed_by_dft": {"cubic_cell_side_angstrom": 13.127, "positions_angstrom": {"As": [[8.539, 4.846, 11.489], [0.054, 12.017, 10.361], [7.589, 4.427, 9.228], [1.021, 9.793, 9.935], [4.576, 6.213, 12.039], [4.48, 1.057, 11.276], [5.265, 7.921, 10.315], [10.245, 0.519, 1.99], [7.254, 11.742, 9.726], [12.408, 11.736, 6.483], [7.372, 12.586, 12.061], [10.754, 11.812, 9.853], [0.957, 9.93, 6.057], [0.864, 12.761, 8.14], [10.831, 2.807, 4.953], [12.246, 8.653, 8.823], [6.918, 1.574, 10.835], [3.146, 1.238, 3.661], [6.731, 3.456, 12.492], [11.075, 2.834, 2.449], [10.88, 10.432, 7.83], [9.871, 6.653, 5.162], [0.602, 9.527, 2.229], [2.288, 10.707, 8.003], [11.383, 6.782, 1.778], [7.987, 1.279, 6.755]], "Ge": [[3.745, 10.752, 3.374], [4.777, 11.099, 10.321], [9.026, 4.444, 4.403], [8.236, 9.628, 10.376], [8.857, 8.273, 3.596], [6.921, 6.779, 8.791], [0.586, 3.671, 8.772]], "S": [[3.939, 13.076, 9.432], [2.845, 9.356, 1.894], [1.276, 2.52, 3.222], [4.577, 4.239, 7.752], [2.236, 12.274, 4.016], [3.326, 3.36, 0.421], [10.243, 10.072, 11.288], [0.052, 10.599, 0.269], [10.304, 8.77, 1.966], [6.513, 6.913, 6.519], [8.309, 10.171, 4.674], [12.037, 2.203, 8.46], [12.499, 5.225, 9.801], [5.729, 11.33, 2.53], [5.274, 4.338, 10.98], [9.553, 4.633, 8.059], [6.918, 8.436, 11.794], [6.777, 7.884, 2.861], [11.776, 6.378, 4.023], [8.609, 8.233, 8.643], [0.079, 8.062, 6.904], [1.623, 0.436, 0.472], [2.359, 6.137, 11.468], [0.36, 7.476, 1.307], [0.168, 3.744, 13.115], [1.149, 4.6, 6.819], [4.648, 9.625, 5.099], [12.122, 12.719, 2.918], [11.231, 0.367, 13.026], [9.499, 0.987, 5.061], [5.106, 12.344, 12.569]], "Se": [[3.17, 1.589, 6.017], [3.801, 5.176, 4.578], [6.577, 12.785, 6.322], [10.048, 2.987, 11.307], [2.191, 2.717, 10.188], [6.935, 3.483, 5.113], [9.05, 4.113, 2.023]], "Si": [[1.994, 4.112, 12.035], [5.563, 5.092, 6.057], [1.494, 2.478, 1.105], [12.861, 12.601, 0.917], [10.955, 3.783, 9.403], [6.386, 9.763, 3.849], [3.058, 3.863, 6.279]]}}, "run_times": ["a learned potential's quench at 0.5 K/ps in LAMMPS, 4 melts to a run, 4 runs (399 to 401 atoms): 6,368 to 6,732 s each on 4 vCPUs (AMD EPYC).", "a learned potential's quench of 6 small cells in LAMMPS (78 atoms): 198 s on 4 vCPUs (AMD EPYC).", "r²SCAN-D3 relaxation, 6 runs (78 to 80 atoms): 105 to 546 s each on 16 vCPUs (AMD EPYC).", "r²SCAN-D3 single point, 6 runs (78 to 80 atoms): 7 to 18 s each on 16 vCPUs (AMD EPYC, Intel Xeon).", "HSE06 single point, 6 runs (78 to 80 atoms): 19 to 57 s each on 16 vCPUs (AMD EPYC, Intel Xeon)."]}